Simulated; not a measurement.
{"subject": "Diffusion of Nb along the Σ11 (113)[1-10] symmetric tilt boundary of Rh (fcc)", "series": ["Solutes and the host's own atoms diffusing along the Σ11 (113)[1-10] symmetric tilt boundary of Rh (fcc), in which the moving element changes", "Diffusion of Nb along grain boundaries of Rh (fcc), in which the boundary changes", "Diffusion of Nb along the Σ11 (113)[1-10] symmetric tilt boundary of metals, in which the host changes"], "method": "Plane-wave PAW r²SCAN, at a cutoff of 450 eV, with no spin–orbit coupling, zero-point energy, tunnelling or entropy. The periodic cell has 168 sites and one defect, 8.9 Å from its images. Its size is fixed, as are the atoms at its second boundary, 13.9 Å away. The perfect crystal's cell has 108 sites, and meshes that are about as dense. A learned potential proposed the defect's forms and the hops between them, some of several atoms at once, within about 4.5 Å of the boundary. An optimiser of ours then relaxed on r²SCAN's forces the forms that might be lowest, and the forms and saddles of the lowest routes, aiming at 0.03 eV/Å, on 5 k-points and with a Gaussian smearing of 0.25 eV. Those runs had no spin. It passed by those of the host's hops that the potential, corrected by the case's DFT results, put about 0.3 eV or more under their route's top. Hops in which atoms pass from site to site in a ring round the cell were left out. Each relaxed hop was traced from end to end, in steps that move no atom by more than about 1 Å, so a short one may have no points but its ends and its top. No frequencies were calculated. Each energy is a single point on 24 k-points, with a search for lower electronic states, extrapolated from a smearing of 0.15 eV. There the program solves a few k-points and interpolates to the rest, and the search's trials take a coarser mesh. The other methods are such single points on r²SCAN's deciding structures, on 24 k-points, scaled to their own volume of Rh: PBEsol (360 eV, lengths × 0.9943) and RPBE (360 eV, lengths × 1.0142). Lengths, charges and moments are r²SCAN's. A route is a chain of hops that carries Nb on without end, at least partly along the named direction, and its migration barrier is its highest point over that defect's lowest form. A guest and its vacancy or extra atom travel together, within about half the cell's width, so routes on which they part are left out. Each activation energy counts from the lowest state in its own cell, so where the boundary binds the mover it can have a higher one than the crystal and still carry more. An activation energy adds the cost of forming that defect from the lowest state of Nb in the same cell, with the host's atoms taken from or given to the perfect crystal.", "known_errors": "In random cases without a gap, a second search, twice as hard and on another potential, changed the easiest direction's value by 0.03 eV on average (2% of the mean value), and by over 0.1 eV in 4 of 32, and the other direction's by 0.02 eV on average (1% of the mean value), and by over 0.1 eV in 3 of 32. In tests, mostly of metals' grain boundaries, a new search in a cell of about twice the area changed the easiest direction's value by 0.15 eV on average (8% of the mean value), and by over 0.1 eV in 7 of 12, and the other direction's by 0.13 eV on average (6% of the mean value), and by over 0.1 eV in 3 of 11. One ordered boundary or interface at 0 K isn't a real one, which is more disordered and has many routes.", "lab_check": "This sort missed its lab check, of activation energies in metals. Differences between guests in one metal were off by 0.41 eV, or 148% of their measured size. Differences between metals' self-diffusion were off by 0.50 eV, or 54% of their measured size. Most guests' measurements are of the triple product, which includes segregation, and were compared with the route's top over the guest in the perfect crystal. The median of three of our higher-energy boundaries stood for a polycrystal. Each was taken in its easiest direction, though a real polycrystal needs the harder ones too.", "clean_boundary": {"method": "r²SCAN", "crystal": "fcc", "sigma": 11, "disorientation_deg": 50.48, "energy_J_m2": 0.515, "excess_volume_A": 0.12, "work_of_separation_J_m2": 4.86, "roomiest_hole_radius_A": 2.05, "roomiest_hole_radius_in_the_bulk_A": 1.9, "repeat_in_coincidence_cells": 1, "found_by": "A search of 3,020 trials on interatomic potentials, ranked by the learned PET-MAD, varied the grains' slide, the boundary's number of atoms and its repeat, at the crystal's composition. r²SCAN relaxed the lowest candidates, and this is the lowest of those that ended soundly, or the simplest that ties with it."}, "in_the_perfect_crystal": [{"defect": "Nb on a site", "searched": {"PET-MAD": {"starts": 5, "forms": 1}, "r²SCAN": {"forms": 1}}, "forms": [{"form": "A", "Nb": {"neighbours_A": {"Rh": [2.69, 2.69, 2.69, 2.69, 2.69, 2.69, 2.69, 2.69, 2.69, 2.69, 2.69, 2.69]}, "next_atom_beyond_those_A": 3.8, "Voronoi_volume_A3": 13.8, "from_the_nearest_Rh_site_A": 0.0, "Bader_charge_e": 1.52}, "over_the_lowest_form_eV": {"r²SCAN": 0.0}}], "lowest_form_over_the_lowest_state_of_Nb_here_eV": {"r²SCAN": 0.0, "PBEsol": 0.0, "RPBE": 0.0}}, {"defect": "Nb in place of Rh, with one Rh vacancy", "searched": {"PET-MAD": {"starts": 20, "forms": 7, "paths": 22}, "r²SCAN": {"forms": 5, "paths": 2, "further_tops_looked_at": 4}}, "forms": [{"form": "A", "Nb": {"neighbours_A": {"Rh": [2.67, 2.67, 2.67, 2.67, 2.69, 2.69, 2.7, 2.71, 2.71, 2.71, 2.71, 2.75]}, "next_atom_beyond_those_A": 3.76, "Voronoi_volume_A3": 13.8, "from_the_nearest_Rh_site_A": 0.05, "Bader_charge_e": 1.52}, "emptiest_Rh_site_before_it_was_emptied": {"neighbours_A": {"Rh": [2.69, 2.69, 2.69, 2.69, 2.69, 2.69, 2.69, 2.69, 2.69, 2.69, 2.69, 2.69]}, "next_atom_beyond_those_A": 3.8, "Voronoi_volume_A3": 13.7}, "nearest_atom_to_that_site_now_A": 2.62, "Nb_to_that_A": 5.32, "over_the_lowest_form_eV": {"r²SCAN": 0.0}}, {"form": "B", "Nb": {"neighbours_A": {"Rh": [2.69, 2.69, 2.69, 2.69, 2.69, 2.69, 2.69, 2.69, 2.69, 2.69, 2.69, 2.69]}, "next_atom_beyond_those_A": 3.79, "Voronoi_volume_A3": 13.8, "from_the_nearest_Rh_site_A": 0.0, "Bader_charge_e": 1.52}, "emptiest_Rh_site_before_it_was_emptied": {"neighbours_A": {"Rh": [2.69, 2.69, 2.69, 2.69, 2.69, 2.69, 2.69, 2.69, 2.69, 2.69, 2.69, 2.69]}, "next_atom_beyond_those_A": 3.8, "Voronoi_volume_A3": 13.7}, "nearest_atom_to_that_site_now_A": 2.62, "Nb_to_that_A": 7.11, "over_the_lowest_form_eV": {"r²SCAN": 0.07}}, {"form": "C", "Nb": {"neighbours_A": {"Rh": [2.63, 2.63, 2.63, 2.63, 2.69, 2.69, 2.74, 2.74, 2.74, 2.74, 2.76]}, "next_atom_beyond_those_A": 3.69, "Voronoi_volume_A3": 14.9, "from_the_nearest_Rh_site_A": 0.1, "Bader_charge_e": 1.51}, "emptiest_Rh_site_before_it_was_emptied": {"neighbours_A": {"Rh": [2.69, 2.69, 2.69, 2.69, 2.69, 2.69, 2.69, 2.69, 2.69, 2.69, 2.69, 2.69]}, "next_atom_beyond_those_A": 3.8, "Voronoi_volume_A3": 13.7}, "nearest_atom_to_that_site_now_A": 2.59, "Nb_to_that_A": 2.59, "over_the_lowest_form_eV": {"r²SCAN": 0.13}}, {"form": "D", "Nb": {"neighbours_A": {"Rh": [2.68, 2.68, 2.68, 2.68, 2.69, 2.69, 2.69, 2.69, 2.69, 2.69, 2.71, 2.71]}, "next_atom_beyond_those_A": 3.79, "Voronoi_volume_A3": 13.8, "from_the_nearest_Rh_site_A": 0.0, "Bader_charge_e": 1.51}, "emptiest_Rh_site_before_it_was_emptied": {"neighbours_A": {"Rh": [2.69, 2.69, 2.69, 2.69, 2.69, 2.69, 2.69, 2.69, 2.69, 2.69, 2.69, 2.69]}, "next_atom_beyond_those_A": 3.8, "Voronoi_volume_A3": 13.7}, "nearest_atom_to_that_site_now_A": 2.64, "Nb_to_that_A": 4.65, "over_the_lowest_form_eV": {"r²SCAN": 0.18}}], "lowest_form_over_the_lowest_state_of_Nb_here_eV": {"r²SCAN": 1.7, "PBEsol": 1.94, "RPBE": 1.59}, "main_hops": [{"hop": 1, "between_forms": ["C", "C"], "atoms_that_move_A": [["Nb", 2.48]], "Nb_at_the_top": {"neighbours_A": {"Rh": [2.44, 2.45, 2.45, 2.45]}, "next_atom_beyond_those_A": 2.93, "Voronoi_volume_A3": 17.2, "Bader_charge_e": 1.52}, "top_over_its_two_ends_eV": {"r²SCAN": [1.54, 1.54]}, "top_over_the_lowest_form_eV": {"r²SCAN": 1.66}}, {"hop": 2, "between_forms": ["C", "D"], "atoms_that_move_A": [["Rh", 2.61]], "Rh_at_the_top": {"neighbours_A": {"Rh": [2.46, 2.46, 2.47, 2.47, 2.88, 2.89, 2.91, 2.93]}, "next_atom_beyond_those_A": 3.46, "Voronoi_volume_A3": 17.2, "Bader_charge_e": 0.05}, "top_over_its_two_ends_eV": {"r²SCAN": [1.85, 1.8]}, "top_over_the_lowest_form_eV": {"r²SCAN": 1.98}}], "lowest_route_in_any_direction": {"hops_in_a_repeat": 7, "repeat_A": 2.69, "highest_hop": 2, "migration_barrier_eV": {"r²SCAN": 1.98, "PBEsol": 2.09, "RPBE": 1.83}}}, {"defect": "Nb as an interstitial, or on a site beside an interstitial Rh atom", "not_calculated": "The learned potential put this defect's forms, and any routes that it found, over 1 eV above another's."}], "at_the_boundary": [{"defect": "Nb on a site", "searched": {"PET-MAD": {"starts": 20, "forms": 4}, "r²SCAN": {"forms": 4}}, "forms": [{"form": "A", "Nb": {"height_A": 1.22, "neighbours_A": {"Rh": [2.49, 2.66, 2.67, 2.67, 2.68, 2.68, 2.7, 2.7, 2.74, 2.74, 2.74]}, "next_atom_beyond_those_A": 3.66, "Voronoi_volume_A3": 14.2, "from_the_nearest_Rh_site_A": 0.05, "Bader_charge_e": 1.51}, "over_the_lowest_form_eV": {"r²SCAN": 0.0}}, {"form": "B", "Nb": {"height_A": 0.0, "neighbours_A": {"Rh": [2.69, 2.69, 2.7, 2.7, 2.71, 2.71, 2.71, 2.71, 2.77, 2.77, 2.77, 2.78]}, "next_atom_beyond_those_A": 3.79, "Voronoi_volume_A3": 14.6, "from_the_nearest_Rh_site_A": 0.04, "Bader_charge_e": 1.51}, "over_the_lowest_form_eV": {"r²SCAN": 0.02}}, {"form": "C", "Nb": {"height_A": 2.3, "neighbours_A": {"Rh": [2.64, 2.64, 2.64, 2.69, 2.69, 2.7, 2.71, 2.71, 2.71, 2.73, 2.73, 2.74]}, "next_atom_beyond_those_A": 3.76, "Voronoi_volume_A3": 13.8, "from_the_nearest_Rh_site_A": 0.03, "Bader_charge_e": 1.51}, "over_the_lowest_form_eV": {"r²SCAN": 0.05}}], "lowest_form_over_the_lowest_state_of_Nb_here_eV": {"r²SCAN": 0.0, "PBEsol": 0.0, "RPBE": 0.0}}, {"defect": "Nb in place of Rh, with one Rh vacancy", "searched": {"PET-MAD": {"starts": 103, "forms": 74, "paths": 192}, "r²SCAN": {"forms": 17, "paths": 15, "further_tops_looked_at": 7}}, "forms": [{"form": "A", "Nb": {"height_A": 0.92, "neighbours_A": {"Rh": [2.6, 2.64, 2.64, 2.7, 2.7, 2.76, 2.76, 2.79, 2.88, 2.88]}, "next_atom_beyond_those_A": 3.43, "Voronoi_volume_A3": 16.9, "from_the_nearest_Rh_site_A": 0.35, "Bader_charge_e": 1.52}, "emptiest_Rh_site_before_it_was_emptied": {"height_A": 1.27, "neighbours_A": {"Rh": [2.53, 2.65, 2.65, 2.65, 2.65, 2.66, 2.69, 2.69, 2.74, 2.74, 2.74]}, "next_atom_beyond_those_A": 3.69, "Voronoi_volume_A3": 14.1}, "nearest_atom_to_that_site_now_A": 2.19, "Nb_to_that_A": 2.19, "over_the_lowest_form_eV": {"r²SCAN": 0.0}}, {"form": "B", "Nb": {"height_A": 1.22, "neighbours_A": {"Rh": [2.49, 2.64, 2.66, 2.67, 2.69, 2.7, 2.71, 2.73, 2.73, 2.75, 2.77]}, "next_atom_beyond_those_A": 3.62, "Voronoi_volume_A3": 14.3, "from_the_nearest_Rh_site_A": 0.07, "Bader_charge_e": 1.51}, "emptiest_Rh_site_before_it_was_emptied": {"height_A": 1.27, "neighbours_A": {"Rh": [2.53, 2.65, 2.65, 2.65, 2.65, 2.66, 2.69, 2.69, 2.74, 2.74, 2.74]}, "next_atom_beyond_those_A": 3.69, "Voronoi_volume_A3": 14.1}, "nearest_atom_to_that_site_now_A": 2.4, "Nb_to_that_A": 5.32, "over_the_lowest_form_eV": {"r²SCAN": 0.09}}, {"form": "C", "Nb": {"height_A": 1.23, "neighbours_A": {"Rh": [2.5, 2.59, 2.6, 2.65, 2.69, 2.71, 2.71, 2.74, 2.77, 2.8]}, "next_atom_beyond_those_A": 3.49, "Voronoi_volume_A3": 15.4, "from_the_nearest_Rh_site_A": 0.11, "Bader_charge_e": 1.5}, "emptiest_Rh_site_before_it_was_emptied": {"height_A": 1.27, "neighbours_A": {"Rh": [2.53, 2.65, 2.65, 2.65, 2.65, 2.66, 2.69, 2.69, 2.74, 2.74, 2.74]}, "next_atom_beyond_those_A": 3.69, "Voronoi_volume_A3": 14.1}, "nearest_atom_to_that_site_now_A": 2.39, "Nb_to_that_A": 2.58, "over_the_lowest_form_eV": {"r²SCAN": 0.17}}, {"form": "D", "Nb": {"height_A": 1.21, "neighbours_A": {"Rh": [2.49, 2.66, 2.67, 2.67, 2.67, 2.68, 2.68, 2.7, 2.73, 2.74, 2.74]}, "next_atom_beyond_those_A": 3.64, "Voronoi_volume_A3": 14.1, "from_the_nearest_Rh_site_A": 0.06, "Bader_charge_e": 1.49}, "emptiest_Rh_site_before_it_was_emptied": {"height_A": 1.27, "neighbours_A": {"Rh": [2.53, 2.65, 2.65, 2.65, 2.65, 2.66, 2.69, 2.69, 2.74, 2.74, 2.74]}, "next_atom_beyond_those_A": 3.69, "Voronoi_volume_A3": 14.1}, "nearest_atom_to_that_site_now_A": 2.39, "Nb_to_that_A": 3.66, "over_the_lowest_form_eV": {"r²SCAN": 0.21}}, {"form": "E", "Nb": {"height_A": 0.0, "neighbours_A": {"Rh": [2.69, 2.7, 2.7, 2.7, 2.71, 2.71, 2.71, 2.71, 2.77, 2.77, 2.78, 2.81]}, "next_atom_beyond_those_A": 3.78, "Voronoi_volume_A3": 14.6, "from_the_nearest_Rh_site_A": 0.05, "Bader_charge_e": 1.51}, "emptiest_Rh_site_before_it_was_emptied": {"height_A": 1.27, "neighbours_A": {"Rh": [2.53, 2.65, 2.65, 2.65, 2.65, 2.66, 2.69, 2.69, 2.74, 2.74, 2.74]}, "next_atom_beyond_those_A": 3.69, "Voronoi_volume_A3": 14.1}, "nearest_atom_to_that_site_now_A": 2.4, "Nb_to_that_A": 4.71, "over_the_lowest_form_eV": {"r²SCAN": 0.28}}, {"form": "F", "Nb": {"height_A": 0.02, "neighbours_A": {"Rh": [2.64, 2.66, 2.66, 2.69, 2.71, 2.73, 2.73, 2.74, 2.74, 2.74, 2.79]}, "next_atom_beyond_those_A": 3.79, "Voronoi_volume_A3": 15.1, "from_the_nearest_Rh_site_A": 0.06, "Bader_charge_e": 1.49}, "emptiest_Rh_site_before_it_was_emptied": {"height_A": 1.27, "neighbours_A": {"Rh": [2.53, 2.65, 2.65, 2.65, 2.65, 2.66, 2.69, 2.69, 2.74, 2.74, 2.74]}, "next_atom_beyond_those_A": 3.69, "Voronoi_volume_A3": 14.1}, "nearest_atom_to_that_site_now_A": 2.38, "Nb_to_that_A": 2.71, "over_the_lowest_form_eV": {"r²SCAN": 0.29}}, {"form": "G", "Nb": {"height_A": 0.0, "neighbours_A": {"Rh": [2.67, 2.67, 2.71, 2.71, 2.72, 2.73, 2.73, 2.74, 2.74, 2.79, 2.79]}, "next_atom_beyond_those_A": 3.73, "Voronoi_volume_A3": 15.9, "from_the_nearest_Rh_site_A": 0.07, "Bader_charge_e": 1.51}, "emptiest_Rh_site_before_it_was_emptied": {"height_A": 0.0, "neighbours_A": {"Rh": [2.69, 2.69, 2.72, 2.72, 2.72, 2.72, 2.74, 2.74, 2.74, 2.74, 2.74, 2.74]}, "next_atom_beyond_those_A": 3.84, "Voronoi_volume_A3": 14.5}, "nearest_atom_to_that_site_now_A": 2.63, "Nb_to_that_A": 2.63, "over_the_lowest_form_eV": {"r²SCAN": 0.46}}, {"form": "H", "Nb": {"height_A": 1.18, "neighbours_A": {"Rh": [2.46, 2.63, 2.66, 2.67, 2.69, 2.7, 2.71, 2.72, 2.74, 2.77]}, "next_atom_beyond_those_A": 3.56, "Voronoi_volume_A3": 15.3, "from_the_nearest_Rh_site_A": 0.11, "Bader_charge_e": 1.49}, "emptiest_Rh_site_before_it_was_emptied": {"height_A": 0.0, "neighbours_A": {"Rh": [2.69, 2.69, 2.72, 2.72, 2.72, 2.72, 2.74, 2.74, 2.74, 2.74, 2.74, 2.74]}, "next_atom_beyond_those_A": 3.84, "Voronoi_volume_A3": 14.5}, "nearest_atom_to_that_site_now_A": 2.65, "Nb_to_that_A": 2.65, "over_the_lowest_form_eV": {"r²SCAN": 0.49}}], "lowest_form_over_the_lowest_state_of_Nb_here_eV": {"r²SCAN": 1.36, "PBEsol": 1.51, "RPBE": 1.3}, "main_hops": [{"hop": 1, "between_forms": ["C", "C"], "atoms_that_move_A": [["Nb", 2.47]], "Nb_at_the_top": {"height_A": 1.02, "neighbours_A": {"Rh": [2.46, 2.52, 2.55, 2.56, 2.56, 2.81, 2.81, 3.06, 3.06]}, "next_atom_beyond_those_A": 3.53, "Voronoi_volume_A3": 16.7, "Bader_charge_e": 1.52}, "top_over_its_two_ends_eV": {"r²SCAN": [0.68, 0.68]}, "top_over_the_lowest_form_eV": {"r²SCAN": 0.85}}, {"hop": 2, "between_forms": ["D", "C"], "atoms_that_move_A": [["Rh", 2.25]], "Rh_at_the_top": {"height_A": 0.04, "neighbours_A": {"Rh": [2.46, 2.57, 2.58, 2.86, 2.9, 2.92], "Nb": [2.88]}, "next_atom_beyond_those_A": 3.25, "Voronoi_volume_A3": 18.0, "Bader_charge_e": -0.01}, "top_over_its_two_ends_eV": {"r²SCAN": [0.66, 0.7]}, "top_over_the_lowest_form_eV": {"r²SCAN": 0.87}}, {"hop": 3, "between_forms": ["A", "D"], "atoms_that_move_A": [["Rh", 2.59]], "Rh_at_the_top": {"height_A": 1.07, "neighbours_A": {"Nb": [2.46], "Rh": [2.47, 2.57, 2.58, 2.71, 2.75, 2.86, 3.04]}, "next_atom_beyond_those_A": 3.2, "Voronoi_volume_A3": 16.7, "Bader_charge_e": -0.13}, "top_over_its_two_ends_eV": {"r²SCAN": [0.96, 0.75]}, "top_over_the_lowest_form_eV": {"r²SCAN": 0.96}}, {"hop": 4, "between_forms": ["B", "one that isn't listed"], "atoms_that_move_A": [["Rh", 2.53]], "Rh_at_the_top": {"height_A": 1.6, "neighbours_A": {"Rh": [2.43, 2.43, 2.49, 2.55, 2.73, 2.85]}, "next_atom_beyond_those_A": 3.1, "Voronoi_volume_A3": 17.2, "Bader_charge_e": 0.06}, "top_over_the_lowest_form_eV": {"r²SCAN": 1.81}}, {"hop": 5, "between_forms": ["C", "one that isn't listed"], "atoms_that_move_A": [["Rh", 2.71]], "Rh_at_the_top": {"height_A": 0.66, "neighbours_A": {"Rh": [2.34, 2.48, 2.49]}, "next_atom_beyond_those_A": 2.85, "Voronoi_volume_A3": 18.2, "Bader_charge_e": -0.01}, "top_over_the_lowest_form_eV": {"r²SCAN": 1.83}}, {"hop": 6, "between_forms": ["F", "H"], "atoms_that_move_A": [["Nb", 2.62]], "Nb_at_the_top": {"height_A": 0.7, "neighbours_A": {"Rh": [2.41, 2.42, 2.44, 2.56, 2.84, 2.84, 2.84]}, "next_atom_beyond_those_A": 3.4, "Voronoi_volume_A3": 17.5, "Bader_charge_e": 1.49}, "top_over_its_two_ends_eV": {"r²SCAN": [1.54, 1.34]}, "top_over_the_lowest_form_eV": {"r²SCAN": 1.83}}, {"hop": 7, "between_forms": ["E", "G"], "atoms_that_move_A": [["Rh", 2.7]], "Rh_at_the_top": {"height_A": 0.76, "neighbours_A": {"Rh": [2.41, 2.42, 2.45, 2.6, 2.77, 2.83, 2.85]}, "next_atom_beyond_those_A": 3.35, "Voronoi_volume_A3": 17.5, "Bader_charge_e": 0.04}, "top_over_its_two_ends_eV": {"r²SCAN": [1.63, 1.45]}, "top_over_the_lowest_form_eV": {"r²SCAN": 1.91}}], "lowest_route_along_[1-10]": {"hops_in_a_repeat": 5, "repeat_A": {"[1-10]": 2.69, "[33-2]": 0.0}, "highest_hop": 3, "migration_barrier_eV": {"r²SCAN": 0.96, "PBEsol": 1.04, "RPBE": 0.84}}, "lowest_route_along_[33-2]": {"hops_in_a_repeat": 14, "repeat_A": {"[1-10]": 1.34, "[33-2]": 4.46}, "highest_hop": 7, "migration_barrier_eV": {"r²SCAN": 1.91, "PBEsol": 2.07, "RPBE": 1.73}}}, {"defect": "Nb as an interstitial, or on a site beside an interstitial Rh atom", "not_calculated": "The learned potential put this defect's forms, and any routes that it found, over 1 eV above another's."}], "result": {"in the perfect crystal": {"carried_in_r²SCAN_by": "Nb in place of Rh, with one Rh vacancy", "activation_energy_eV": {"r²SCAN": 3.68, "PBEsol": 4.03, "RPBE": 3.43}}, "along [1-10]": {"carried_in_r²SCAN_by": "Nb in place of Rh, with one Rh vacancy", "activation_energy_eV": {"r²SCAN": 2.31, "PBEsol": 2.55, "RPBE": 2.14}}, "along [33-2]": {"carried_in_r²SCAN_by": "Nb in place of Rh, with one Rh vacancy", "activation_energy_eV": {"r²SCAN": 3.27, "PBEsol": 3.58, "RPBE": 3.03}}, "segregation_energy_eV_negative_if_bound": {"r²SCAN": -0.05, "PBEsol": -0.06, "RPBE": -0.04}, "easiest_top_over_the_lowest_state_in_the_perfect_crystal_eV": {"r²SCAN": 2.27, "PBEsol": 2.49, "RPBE": 2.1}, "easiest_direction_less_the_perfect_crystal_eV": {"r²SCAN": -1.36, "PBEsol": -1.48, "RPBE": -1.29}, "agreement": "The methods agree on the sign. In r²SCAN, PBEsol and RPBE the activation energy is lower along the boundary. They span 0.19 eV, or 13% of the largest.", "with_the_segregation_energy_counted": {"about": "That difference plus the segregation energy is the change in the activation energy of the flux of Nb, while it's dilute and in equilibrium with the perfect crystal. A strongly bound one soon fills its sites, and then gains less.", "easiest_direction_less_the_perfect_crystal_eV": {"r²SCAN": -1.41, "PBEsol": -1.54, "RPBE": -1.32}, "agreement": "The methods agree on the sign. In r²SCAN, PBEsol and RPBE that flux has a lower activation energy along the boundary. They span 0.22 eV, or 14% of the largest."}, "log10_rates": {"about": "The common logarithm of (kT/h) exp(−E/kT), per second, with that activation energy as E. The prefactor is assumed, and entropies and correlation are left out, so it may be off by a few powers of ten.", "at_100_C": {"easiest direction": {"r²SCAN": -18.3, "PBEsol": -21.5, "RPBE": -16.0, "spread": 5.5}, "perfect crystal": {"r²SCAN": -36.8, "PBEsol": -41.5, "RPBE": -33.4, "spread": 8.1}}, "at_400_C": {"easiest direction": {"r²SCAN": -4.1, "PBEsol": -5.9, "RPBE": -2.9, "spread": 3.0}, "perfect crystal": {"r²SCAN": -14.4, "PBEsol": -17.0, "RPBE": -12.5, "spread": 4.5}}}}, "structures": {"of": "Nb in place of Rh, with one Rh vacancy, at the boundary, relaxed in r²SCAN", "cell_A": [[9.4061, 4.4566, 0.0], [0.0, 8.9132, 0.0], [0.0, 0.0, 27.7499]], "boundary_at_z_A": 13.87, "symbols": "Rh Rh Rh Rh Rh Rh Rh Rh Rh Rh Rh Rh Rh Rh Rh Rh Rh Rh Rh Rh Rh Rh Rh Rh Rh Rh Rh Rh Rh Rh Rh Rh Rh Rh Rh Rh Rh Rh Rh Rh Rh Rh Rh Rh Rh Rh Rh Rh Rh Rh Rh Rh Rh Rh Rh Rh Rh Rh Rh Rh Rh Rh Rh Rh Rh Rh Rh Rh Rh Rh Rh Rh Rh Rh Rh Rh Rh Rh Rh Rh Rh Rh Rh Rh Rh Rh Rh Rh Rh Rh Rh Rh Rh Rh Rh Rh Rh Rh Rh Rh Rh Rh Rh Rh Rh Rh Rh Rh Rh Rh Rh Rh Rh Rh Rh Rh Rh Rh Rh Rh Rh Rh Rh Rh Rh Rh Rh Rh Rh Rh Rh Rh Rh Rh Rh Rh Rh Rh Rh Rh Rh Rh Rh Rh Rh Rh Rh Rh Rh Rh Rh Rh Rh Rh Rh Rh Rh Rh Rh Rh Rh Rh Rh Rh Rh Rh Nb", "lowest_form_A": [[1.34, 3.24, 0.0], [2.69, 1.21, 1.27], [2.69, 1.21, 26.48], [2.69, 7.7, 0.0], [4.03, 5.67, 1.27], [4.03, 5.67, 26.48], [4.03, 12.15, 0.0], [5.38, 10.12, 1.27], [5.38, 10.12, 26.48], [5.38, 7.7, 0.0], [6.72, 5.67, 1.27], [6.72, 5.67, 26.48], [6.72, 12.15, 0.0], [8.06, 10.12, 1.27], [8.06, 10.12, 26.48], [8.06, 7.7, 0.0], [9.41, 5.67, 1.27], [9.41, 5.67, 26.48], [9.41, 12.15, 0.0], [10.75, 10.12, 1.27], [10.75, 10.12, 26.48], [2.69, 3.65, 2.33], [1.34, 1.63, 3.51], [1.34, 4.05, 4.65], [2.68, 2.03, 5.8], [1.34, 0.01, 6.95], [1.34, 2.44, 8.11], [2.68, 0.42, 9.24], [2.66, 2.84, 10.43], [1.34, 0.84, 11.6], [2.72, 1.22, 13.88], [1.34, 0.85, 16.17], [2.66, 2.84, 17.35], [2.68, 0.42, 18.51], [1.34, 2.44, 19.65], [1.34, 0.0, 20.8], [2.68, 2.03, 21.96], [1.34, 4.05, 23.1], [1.34, 1.63, 24.24], [2.69, 3.65, 25.42], [4.03, 8.11, 2.33], [2.69, 6.08, 3.51], [2.68, 8.51, 4.65], [4.03, 6.48, 5.8], [2.68, 4.46, 6.95], [2.69, 6.89, 8.09], [4.02, 4.86, 9.25], [4.03, 7.31, 10.36], [2.67, 5.26, 11.56], [2.69, 7.7, 12.61], [4.02, 5.66, 13.88], [2.69, 7.71, 15.15], [2.66, 5.24, 16.18], [4.02, 7.28, 17.37], [4.03, 4.86, 18.51], [2.69, 6.89, 19.66], [2.68, 4.46, 20.8], [4.03, 6.48, 21.95], [2.69, 8.51, 23.1], [2.69, 6.08, 24.24], [4.03, 8.1, 25.42], [5.37, 12.56, 2.33], [4.03, 10.54, 3.51], [4.03, 12.97, 4.65], [5.37, 10.94, 5.8], [4.03, 8.92, 6.94], [4.04, 11.35, 8.08], [5.37, 9.32, 9.24], [5.36, 11.75, 10.38], [4.02, 9.73, 11.55], [4.02, 12.15, 12.62], [5.38, 10.13, 13.88], [3.98, 12.16, 15.15], [4.01, 9.74, 16.2], [5.36, 11.75, 17.37], [5.37, 9.31, 18.51], [4.03, 11.35, 19.65], [4.03, 8.91, 20.81], [5.36, 10.94, 21.94], [4.03, 12.97, 23.1], [4.03, 10.54, 24.24], [5.37, 12.56, 25.42], [6.72, 8.11, 2.33], [5.38, 6.09, 3.51], [5.37, 8.51, 4.65], [6.72, 6.48, 5.8], [5.37, 4.46, 6.94], [5.37, 6.89, 8.09], [6.72, 4.87, 9.24], [6.72, 7.29, 10.38], [5.37, 5.27, 11.56], [5.35, 7.7, 12.61], [6.7, 5.68, 13.88], [5.38, 7.71, 15.14], [5.37, 5.27, 16.19], [6.73, 7.29, 17.37], [6.72, 4.85, 18.51], [5.38, 6.89, 19.66], [5.38, 4.46, 20.8], [6.72, 6.48, 21.94], [5.37, 8.51, 23.1], [5.38, 6.08, 24.24], [6.72, 8.11, 25.42], [8.06, 12.56, 2.33], [6.71, 10.54, 3.51], [6.72, 12.96, 4.65], [8.06, 10.94, 5.8], [6.72, 8.92, 6.94], [6.72, 11.34, 8.09], [8.07, 9.32, 9.25], [8.06, 11.76, 10.36], [6.72, 9.73, 11.56], [6.74, 12.16, 12.61], [8.07, 10.12, 13.88], [6.71, 12.17, 15.14], [6.72, 9.72, 16.19], [8.07, 11.74, 17.37], [8.06, 9.32, 18.51], [6.72, 11.34, 19.66], [6.72, 8.91, 20.8], [8.06, 10.94, 21.95], [6.72, 12.97, 23.1], [6.72, 10.54, 24.24], [8.06, 12.56, 25.42], [9.4, 8.11, 2.33], [8.06, 6.09, 3.51], [8.06, 8.51, 4.65], [9.41, 6.49, 5.8], [8.06, 4.46, 6.94], [8.06, 6.89, 8.08], [9.41, 4.88, 9.25], [9.43, 7.3, 10.43], [8.07, 5.27, 11.55], [8.07, 7.69, 12.62], [9.37, 5.68, 13.88], [8.11, 7.71, 15.15], [8.08, 5.29, 16.2], [9.43, 7.3, 17.35], [9.41, 4.87, 18.51], [8.07, 6.89, 19.65], [8.06, 4.46, 20.81], [9.4, 6.48, 21.96], [8.06, 8.51, 23.1], [8.06, 6.08, 24.24], [9.4, 8.11, 25.42], [10.75, 12.56, 2.33], [9.4, 10.54, 3.51], [9.41, 12.97, 4.65], [10.75, 10.94, 5.8], [9.4, 8.92, 6.95], [9.4, 11.35, 8.09], [10.75, 9.32, 9.25], [10.75, 11.73, 10.37], [9.41, 9.71, 11.56], [9.4, 12.16, 12.61], [10.75, 10.17, 13.88], [9.4, 12.17, 15.15], [9.43, 9.7, 16.18], [10.75, 11.76, 17.36], [10.75, 9.33, 18.49], [9.4, 11.34, 19.66], [9.41, 8.91, 20.8], [10.75, 10.94, 21.95], [9.4, 12.96, 23.1], [9.4, 10.54, 24.24], [10.75, 12.56, 25.42], [1.34, 3.28, 12.96]], "top_of_the_easiest_route_A": [[1.34, 3.24, 0.0], [2.69, 1.21, 1.27], [2.69, 1.21, 26.48], [2.69, 7.7, 0.0], [4.03, 5.67, 1.27], [4.03, 5.67, 26.48], [4.03, 12.15, 0.0], [5.38, 10.12, 1.27], [5.38, 10.12, 26.48], [5.38, 7.7, 0.0], [6.72, 5.67, 1.27], [6.72, 5.67, 26.48], [6.72, 12.15, 0.0], [8.06, 10.12, 1.27], [8.06, 10.12, 26.48], [8.06, 7.7, 0.0], [9.41, 5.67, 1.27], [9.41, 5.67, 26.48], [9.41, 12.15, 0.0], [10.75, 10.12, 1.27], [10.75, 10.12, 26.48], [2.68, 3.65, 2.33], [1.34, 1.62, 3.51], [1.33, 4.04, 4.65], [2.67, 2.01, 5.8], [1.33, -0.02, 6.95], [1.34, 2.42, 8.11], [2.67, 0.39, 9.24], [2.66, 2.81, 10.43], [1.32, 0.77, 11.55], [2.74, 1.09, 13.82], [1.38, 0.92, 16.14], [2.72, 2.88, 17.44], [2.7, 0.46, 18.52], [1.35, 2.46, 19.67], [1.36, 0.02, 20.81], [2.7, 2.04, 21.96], [1.35, 4.07, 23.1], [1.35, 1.64, 24.24], [2.69, 3.65, 25.42], [4.03, 8.1, 2.33], [2.68, 6.08, 3.51], [2.68, 8.5, 4.65], [4.02, 6.47, 5.79], [2.67, 4.44, 6.95], [2.67, 6.86, 8.09], [4.0, 4.83, 9.25], [4.01, 7.27, 10.36], [2.67, 5.21, 11.58], [2.65, 7.64, 12.61], [4.01, 5.63, 13.91], [2.71, 7.74, 15.16], [2.72, 5.38, 16.3], [4.06, 7.36, 17.39], [4.07, 4.91, 18.52], [2.7, 6.92, 19.67], [2.7, 4.48, 20.81], [4.04, 6.5, 21.96], [2.69, 8.52, 23.1], [2.69, 6.09, 24.24], [4.03, 8.11, 25.42], [5.37, 12.56, 2.33], [4.02, 10.53, 3.51], [4.02, 12.95, 4.65], [5.36, 10.92, 5.8], [4.01, 8.9, 6.94], [4.03, 11.32, 8.08], [5.35, 9.3, 9.24], [5.33, 11.73, 10.4], [4.01, 9.7, 11.56], [3.98, 12.12, 12.78], [5.39, 10.13, 13.88], [2.29, 12.27, 14.95], [4.03, 9.83, 16.17], [5.37, 11.78, 17.36], [5.39, 9.36, 18.52], [4.05, 11.38, 19.67], [4.04, 8.94, 20.81], [5.38, 10.96, 21.96], [4.04, 12.98, 23.1], [4.04, 10.55, 24.24], [5.38, 12.57, 25.42], [6.72, 8.1, 2.33], [5.37, 6.08, 3.51], [5.36, 8.49, 4.65], [6.71, 6.47, 5.79], [5.36, 4.44, 6.94], [5.35, 6.86, 8.09], [6.69, 4.84, 9.24], [6.69, 7.27, 10.37], [5.34, 5.23, 11.58], [5.32, 7.67, 12.62], [6.68, 5.65, 13.89], [5.39, 7.73, 15.14], [5.37, 5.27, 16.2], [6.74, 7.31, 17.38], [6.75, 4.88, 18.51], [5.4, 6.92, 19.67], [5.39, 4.48, 20.81], [6.74, 6.5, 21.95], [5.38, 8.52, 23.1], [5.38, 6.09, 24.24], [6.72, 8.11, 25.42], [8.06, 12.56, 2.33], [6.71, 10.53, 3.51], [6.71, 12.95, 4.65], [8.05, 10.92, 5.8], [6.7, 8.9, 6.94], [6.7, 11.32, 8.1], [8.04, 9.3, 9.24], [8.03, 11.74, 10.36], [6.7, 9.7, 11.56], [6.71, 12.13, 12.63], [8.06, 10.1, 13.89], [6.7, 12.18, 15.15], [6.72, 9.76, 16.2], [8.08, 11.76, 17.37], [8.07, 9.33, 18.51], [6.73, 11.37, 19.66], [6.73, 8.94, 20.81], [8.07, 10.96, 21.95], [6.73, 12.98, 23.1], [6.72, 10.55, 24.24], [8.06, 12.57, 25.42], [9.4, 8.1, 2.33], [8.06, 6.08, 3.51], [8.06, 8.5, 4.65], [9.4, 6.47, 5.8], [8.05, 4.44, 6.94], [8.03, 6.86, 8.07], [9.39, 4.84, 9.23], [9.38, 7.26, 10.38], [8.04, 5.24, 11.55], [8.02, 7.66, 12.62], [9.34, 5.64, 13.86], [8.11, 7.72, 15.15], [8.09, 5.3, 16.2], [9.45, 7.32, 17.36], [9.43, 4.89, 18.5], [8.08, 6.92, 19.66], [8.08, 4.48, 20.81], [9.42, 6.5, 21.95], [8.07, 8.52, 23.1], [8.07, 6.1, 24.24], [9.41, 8.11, 25.42], [10.74, 12.56, 2.33], [9.4, 10.53, 3.51], [9.4, 12.95, 4.65], [10.74, 10.92, 5.8], [9.39, 8.89, 6.95], [9.38, 11.32, 8.09], [10.73, 9.29, 9.25], [10.72, 11.68, 10.36], [9.38, 9.69, 11.56], [9.38, 12.12, 12.61], [10.75, 10.13, 13.9], [9.42, 12.18, 15.14], [9.45, 9.71, 16.2], [10.77, 11.8, 17.38], [10.76, 9.36, 18.52], [9.42, 11.37, 19.66], [9.41, 8.94, 20.81], [10.76, 10.96, 21.96], [9.41, 12.98, 23.1], [9.41, 10.55, 24.24], [10.75, 12.57, 25.42], [1.25, 3.18, 12.72]]}, "run_times": ["search for forms and paths on the learned potential PET-MAD, 17 runs (107 to 168 atoms): 2 to 3,971 s each on 8 vCPUs (AMD EPYC, Intel Xeon).", "search for forms and paths on the learned potential PET-MAD, 2 runs (167 to 169 atoms): 861 to 7,986 s each on 16 vCPUs (AMD EPYC).", "force constants on the learned potential PET-MAD, from which DFT's optimiser starts, 15 runs (167 to 168 atoms): 48 to 282 s each on 8 vCPUs (AMD EPYC, Intel Xeon).", "r²SCAN relaxations of forms, paths and saddles in the DFT code, 17 runs (167 to 168 atoms): 12 to 89 s each on one H100.", "r²SCAN single point, with a search for lower electronic states, in the DFT code, 25 runs (107 to 168 atoms): 33 to 85 s each on one H100.", "PBEsol stresses of the perfect crystal, for its lattice, in the DFT code (1 atoms): 6 s on 16 vCPUs (AMD EPYC).", "PBEsol single point, with a search for lower electronic states, in the DFT code, 6 runs (167 to 168 atoms): 29 to 37 s each on one H100.", "RPBE stresses of the perfect crystal, for its lattice, in the DFT code (1 atoms): 5 s on 16 vCPUs (AMD EPYC).", "RPBE single point, with a search for lower electronic states, in the DFT code, 5 runs (167 to 168 atoms): 33 to 43 s each on one H100.", "r²SCAN single point, with a search for lower electronic states, in the DFT code, 2 runs (108 to 168 atoms): 39 to 84 s each on one H200.", "RPBE single point, with a search for lower electronic states, in the DFT code (168 atoms): 39 s on one H200.", "r²SCAN relaxations of forms, paths and saddles in the DFT code, 7 runs (107 to 108 atoms): 217 to 534 s each on 8 vCPUs (AMD EPYC, AMD EPYC 9755).", "PBEsol single point, with a search for lower electronic states, in the DFT code, 4 runs (107 to 108 atoms): 139 to 345 s each on 8 vCPUs (AMD EPYC, AMD EPYC 9755).", "RPBE single point, with a search for lower electronic states, in the DFT code, 4 runs (107 to 108 atoms): 259 to 439 s each on 8 vCPUs (AMD EPYC, AMD EPYC 9755)."]}